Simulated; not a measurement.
{"formula": "Ca3Al2TiO8", "space_group": "P2_1", "property": "Bader charges", "method": {"name": "r²SCAN, with Bader's analysis of the density", "program": "our DFT code", "known_error": "In our tests on over 100 crystals, our DFT code's and VASP's mean charges of an element differed by 0.01 e in the median, and by about 0.3 e at most, in perchlorates, where our DFT code's match a calculation with all the electrons."}, "notes": ["Sites are numbered by element in the order of the structure's list, and are given only where an element's atoms differ by 0.05 e or more.", "A Bader charge is not an oxidation state: in a salt it's usually smaller, and in an alloy it also counts how the atoms share the space.", "Our own script averages the atoms' charges, and gives any maximum of the density on a bond between two like atoms of a non-metal or metalloid to those atoms.", "The remaining notes are on the crystal's structure and ground state.", "In a wide-gap oxide of Ti, V, Nb, Ta, Mo or W, the gap in r²SCAN is typically 0 to 15% below the measured edge of absorption, by our tests."], "values": {"mean_charges_e": {"Ca": 1.59, "Al": 2.57, "Ti": 2.31, "O": -1.53}, "charges_of_unlike_sites_e": {"O1": -1.49, "O2": -1.49, "O3": -1.59, "O4": -1.66, "O5": -1.4, "O6": -1.69, "O7": -1.45, "O8": -1.45}, "mean_basin_volumes_Å3": {"Ca": 11.3, "Al": 3.4, "Ti": 6.7, "O": 13.8}}, "structure": {"cell": {"a": 5.45, "b": 5.316, "c": 10.895, "beta": 90.22}, "sites": [["Ca", "2a", 0.2199, 0, 0.1863], ["Ca", "2a", 0.2231, 0.9976, 0.8121], ["Ca", "2a", 0.2353, 0.9877, 0.5005], ["Al", "2a", 0.2563, 0.4907, 0.6747], ["Al", "2a", 0.3246, 0.5387, 0.9977], ["Ti", "2a", 0.2635, 0.4908, 0.3354], ["O", "2a", 0.0044, 0.7366, 0.6545], ["O", "2a", 0.0055, 0.2424, 0.6549], ["O", "2a", 0.1797, 0.4706, 0.136], ["O", "2a", 0.1909, 0.4778, 0.8548], ["O", "2a", 0.3163, 0.4895, 0.5028], ["O", "2a", 0.3925, 0.8693, 0.0002], ["O", "2a", 0.495, 0.7407, 0.6966], ["O", "2a", 0.4967, 0.7466, 0.3029]], "relaxed_in": "r²SCAN", "starting_structure": "a guess, made by putting other elements into another crystal's structure, and relaxing or resizing it with learned potentials"}, "ground_state": {"method": "r²SCAN", "program": "our DFT code", "energy_above_hull_meV_per_atom": 0, "magnetic_order": "none"}, "run_times": {"this_property": ["Our DFT code, r²SCAN single point with Bader charges (28 atoms, 120 k-points): 23 s on 16 vCPUs (AMD EPYC)."]}}